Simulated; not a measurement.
{"formula": "Y6AuBr10", "space_group": "P-1", "property": "orbital make-up of the electronic states", "method": {"name": "r²SCAN+rVV10, with Löwdin's projections of the states", "program": "our DFT code", "known_error": "In our tests on 61 crystals, our DFT code and VASP agreed within 0.05 eV on a centre and 1 point on a share nine times in ten, but another choice of orbitals often changes a share by 10 to 60% of itself, and typically moves a centre by 0.1 eV, or by 0.3 for an early metal's d and 0.7 for a metal's p."}, "notes": ["Our DFT code projects the states on free atoms' orbitals, made orthogonal by Löwdin's method, and our own script averages over energy, so counts and shares are approximate.", "A shell's centre is the mean energy of the middle 80% of its filled states, over all its element's atoms, and its marks are the means around their 10% and 90% points. Its count includes its share of the bonds, so a formally empty shell has one too.", "Energies are from the Fermi level, and states are counted down to −12 eV, or −17 for Y 4d and Br 4p. A shell may have gaps between its marks, so its centre is a mean and needn't be a level. Weight in a distant band can pull a mark far out, and the centre too.", "Densities of states are of both spins, and are converged to about 5%, except beside narrow peaks and in dips. Those at the Fermi level are averaged over about 0.1 eV, so beside a steep edge they take in its tail.", "The rest of the states lies in shells that aren't named, such as most elements' outer s, or in no orbital, as between the atoms. Most metals' empty p shells aren't projected on, so their neighbours' counts and shares take in part of that weight.", "The d shell of Y is wide enough to take in part of the neighbours' states, so its weight in the filled states and at the Fermi level can be too high.", "These states are calculated without spin–orbit coupling, which would split Au 5d and Br 4p."], "structure": {"cell": {"a": 7.103, "b": 9.06, "c": 9.068, "alpha": 108.52, "beta": 97.13, "gamma": 105.73}, "sites": [["Y", "2i", 0.0242, 0.6859, 0.8995], ["Y", "2i", 0.1263, 0.0412, 0.7368], ["Y", "2i", 0.3889, 0.1449, 0.1849], ["Au", "1a", 0, 0, 0], ["Br", "2i", 0.0916, 0.3686, 0.8194], ["Br", "2i", 0.1895, 0.7238, 0.6292], ["Br", "2i", 0.275, 0.0872, 0.4626], ["Br", "2i", 0.3762, 0.4679, 0.2771], ["Br", "2i", 0.4477, 0.8149, 0.0911]], "relaxed_in": "r²SCAN+rVV10", "starting_structure": "a guess, made by putting other elements into another crystal's structure, and relaxing or resizing it with learned potentials"}, "values": {"filled_shells": {"Y 4d": {"electrons_per_atom": 1.9, "centre_eV": -3.72, "lower_mark_eV": -6.8, "upper_mark_eV": -0.7}, "Au 5d": {"electrons_per_atom": 9.3, "centre_eV": -6.05, "lower_mark_eV": -6.5, "upper_mark_eV": -5.6}, "Br 4p": {"electrons_per_atom": 5.4, "centre_eV": -5.89, "lower_mark_eV": -7.1, "upper_mark_eV": -4.8}}, "states_at_the_fermi_level_per_eV_per_atom": 0.32, "mean_states_per_eV_per_atom_in_ranges_from_the_fermi_level": {"−1.5 to 0 eV": 0.27, "−0.3 to 0 eV": 0.19, "0 to 0.3 eV": 0.44, "0 to 1.5 eV": 0.69}, "shares_at_the_fermi_level_percent": {"Y 4d": 83, "Au 5d": 6, "Br 4p": 6, "the rest": 6}, "states_at_the_fermi_level_per_eV_per_atom_of_its_element": {"Y 4d": 0.76, "Au 5d": 0.31, "Br 4p": 0.03}}, "ground_state": {"method": "r²SCAN+rVV10", "program": "our DFT code", "energy_above_hull_meV_per_atom": 28, "magnetic_order": "none"}, "notes_on_the_results": {"notes": ["Within 1.5 eV of the Fermi level the density of states, per eV and atom and averaged over about 0.1 eV, is highest (1.11) at −1.15 eV. It stays above half of that from −1.28 to −0.98 eV. Unaveraged, it is under 0.002, as in a gap or a very light band, from about −0.83 to −0.38 eV.", "The remaining notes are on the crystal's structure and ground state.", "The ground state's Fermi level lies about 0.4 eV above a gap of about 0.4 eV, with 1 electron between them for every 17 atoms."]}, "run_times": {"this_property": ["Our DFT code, r²SCAN+rVV10 single point with density of states (17 atoms, 150 k-points, 640-point k-mesh for the density of states): 3.1 min on 16 vCPUs (Intel Xeon)."]}}